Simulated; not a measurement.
{"title": "Diffusion of Li through ε-TaN, as an interstitial", "series": ["Guests in ε-TaN, between the sites", "Li in conducting nitrides, between the sites"], "method": "Plane-wave PAW DFT in our DFT code, in a neutral periodic cell of the ideal crystal, of fixed size, at 0 K, with no zero-point energy or spin–orbit coupling. The learned potential PET-OMat-S 1.0 proposed starting structures, and gives none of the values. r²SCAN relaxed them with quicker settings: a 2×2×2 k-mesh, a smearing of 0.2 eV, coarser grids, larger cores for a host's late metals, and plane waves that fade out around 390 eV. r²SCAN's energies are single points at those structures, on a 5×4×4 mesh (interpolated from a coarser one) with that cutoff at 510 eV and a search for lower electronic and magnetic states, and are extrapolated from a smearing of 0.1 eV to none. PBEsol, RPBE and optB86b-vdW gave single points on the coarse mesh, with spin only where r²SCAN has moments and with those structures stretched to each one's own lattice, and take r²SCAN's correction for the mesh. Tantalum has 13 valence electrons.", "search": "The potential found 4 forms and tried 39 paths between them. r²SCAN then made 12 relaxations, screened the saddles that could matter by single points, and made 6 climbing-image elastic bands, from bent starts. No saddle's vibrations were calculated. The search lets the guest push out a host atom that stays near, but adds no other defect to the ideal crystal. This is diffusion through the perfect lattice, while in a real film grain boundaries are often much faster.", "definitions": "The migration barrier is the highest saddle of the lowest path found on which the guest can travel without end, over the defect's lowest form. The highest saddle over the guest's own element is the solution energy plus the barrier. The guest comes from body-centred cubic Li. A relaxation volume is by how much the defect would swell the crystal at a fixed shape (which the bulk modulus also assumes), and directions are on the conventional cell's three axes.", "known_errors": "Interstitials' barriers in compounds haven't been checked against measurements. In tests, a final mesh 1.6 times as dense moved 9 barriers by 0.01 eV on average (0.4% of their size, and 0.03 eV at most), and 21 vacancies' formation energies by 0.03 eV on average (1.4% of their size, and 0.13 eV at most). Cells of twice the size moved 14 barriers by 0.09 eV on average (3.0% of their size, and 0.39 eV at most), and 12 vacancies' formation energies by 0.07 eV on average (2.3% of their size, and 0.29 eV at most). VASP in our DFT code's place moved 7 barriers by 0.01 eV on average (0.3% of their size, and 0.02 eV at most), and 4 vacancies' formation energies by 0.01 eV on average (0.3% of their size, and 0.02 eV at most). The search can miss a lower path or form. Of 53 routes that a test searched again, twice as hard and with other potentials, 4 ended with a saddle or a resting form over 0.1 eV lower, and 2 with one that much higher, by up to 23% of the barrier. ", "host": {"name": "ε-TaN", "structure": "the hexagonal ε phase", "space_group": "P-62m (189)", "r²SCAN lattice constants, Å": [5.201, 5.201, 2.909], "r²SCAN bulk modulus, GPa": 324, "supercell": "270 sites, at least 14.55 Å from their images", "formation energy, eV per atom": {"r²SCAN": -1.35, "PBEsol": -1.34, "RPBE": -0.98, "optB86b-vdW": -1.34}, "r²SCAN mean Bader charges, e": {"Ta": 1.72, "N": -1.72}, "r²SCAN chemical potentials, in eV from the pure elements'": {"Ta-rich": {"Ta": 0.0, "N": -2.7}, "N-rich": {"Ta": -2.7, "N": 0.0}}}, "values": {"migration barrier, eV": {"r²SCAN": 1.12, "PBEsol": 1.04, "RPBE": 0.96, "optB86b-vdW": 1.0}, "solution energy, eV": {"r²SCAN": 4.81, "PBEsol": 4.7, "RPBE": 4.75, "optB86b-vdW": 4.65}, "highest saddle over the guest's own element, eV": {"r²SCAN": 5.93, "PBEsol": 5.74, "RPBE": 5.71, "optB86b-vdW": 5.65}, "directions": "That barrier is for travel along [0 0 1] or any equivalent.", "migration barrier in all three dimensions, eV": {"r²SCAN": 2.28, "PBEsol": 2.29, "RPBE": 1.97, "optB86b-vdW": 2.17}, "agreement": "r²SCAN, PBEsol, RPBE and optB86b-vdW put the migration barrier from 0.96 to 1.12 eV, a spread of 14% of r²SCAN's value."}, "rates": {"about": "Each is log₁₀ of a rate in s⁻¹, as ν exp(−E/kT) with that functional's energy. ν is 13 THz, the frequency in a sine-shaped well of the limiting hop's r²SCAN height, length and mass. That leaves out the entropy and the number of equivalent hops, which can add two or more decades, and an error of 0.1 eV is 0.75 decades at 400 °C.", "one interstitial's passages over the highest saddle": {"100 °C": {"r²SCAN": -2.1, "PBEsol": -0.9, "RPBE": 0.2, "optB86b-vdW": -0.4}, "400 °C": {"r²SCAN": 4.7, "PBEsol": 5.3, "RPBE": 5.9, "optB86b-vdW": 5.6}, "800 °C": {"r²SCAN": 7.8, "PBEsol": 8.2, "RPBE": 8.6, "optB86b-vdW": 8.4}}}, "the lowest form, in r²SCAN": {"form": "The guest lies off the sites, 1.49 Å from the nearest.", "guest's nearest atoms' distances, Å": {"N": [1.63, 1.84, 1.84], "Ta": [1.96]}, "guest's Bader charge, e": 0.76, "guest's Bader volume, Å³": 2.0, "guest's moment, μB": 0.0, "relaxation volume, Å³": 7.1, "atoms around the guest (x y z from it, Å)": "N 0.81 -1.41 0.00; N -1.82 -0.27 0.00; N 1.15 1.44 0.00; Ta -0.98 1.70 0.00; Ta -0.84 -1.63 1.49; Ta 1.83 -0.08 1.49; Ta -0.84 -1.63 -1.49; Ta 1.83 -0.08 -1.49; N 0.76 -1.31 2.92; N 0.76 -1.31 -2.92; Ta -0.85 1.47 2.90; Ta -0.85 1.47 -2.90; N -1.40 -3.08 0.00; N 3.37 -0.32 0.00; N -1.84 -0.32 2.90; N 1.20 1.44 2.90; N -1.84 -0.32 -2.90; N 1.20 1.44 -2.90"}, "the highest saddle, in r²SCAN": {"on a hop in which": "the guest moves 2.08 Å", "guest's nearest atoms' distances, Å": {"N": [1.76, 1.99], "Ta": [2.04, 2.09]}, "guest's Bader charge, e": 0.76, "guest's Bader volume, Å³": 2.2, "guest's moment, μB": 0.0, "relaxation volume, Å³": 8.0, "atoms around the guest (x y z from it, Å)": "N 0.48 1.32 -1.06; N -1.71 -0.38 -0.95; Ta -1.50 1.29 0.51; Ta 1.67 -0.46 -1.17; N 0.37 1.31 1.84; Ta -1.22 -1.98 0.48; N 0.45 -2.13 -0.99; Ta 1.49 -0.43 1.94; N -1.76 -0.40 1.93; N 0.42 -2.17 1.90; Ta -1.15 1.10 -2.46; Ta 1.43 2.56 0.44; Ta -1.14 -1.90 -2.44; N -2.23 2.38 -1.07"}, "path": {"about": "Energies here are r²SCAN's with the quicker settings, over form A, which is the lowest with the final ones. These hops can be repeated without end, and each round advances the guest by 2.91 Å along [0 0 1] on average.", "forms": {"A": {"energy, eV": 0.0, "form": "The guest lies off the sites, 1.49 Å from the nearest."}, "B": {"energy, eV": 0.51, "form": "The guest lies off the sites, 1.68 Å from the nearest."}}, "hops": [{"from": "A", "to": "B", "in which": "the guest moves 2.08 Å", "top, eV": 1.09}, {"from": "B", "to": "A", "in which": "the guest moves 2.08 Å", "top, eV": 1.09}]}, "run_times": ["r²SCAN relaxation of the perfect supercell, in our DFT code (270 atoms): 568 s on 16 vCPUs (AMD EPYC).", "r²SCAN single points at the full cutoff, on the fine mesh with a search for lower electronic states, and on the coarse mesh, in our DFT code (270 atoms): 63 s on one H200.", "single points in PBEsol, RPBE, optB86b-vdW, in our DFT code, 2 runs (270 to 271 atoms): 1,193 to 5,609 s each on 8 vCPUs (AMD EPYC, Intel Xeon).", "relaxations of a reference crystal or molecule in each functional, in our DFT code, 8 runs (1 to 6 atoms): 4 to 84 s each on 8 vCPUs (AMD EPYC, Intel Xeon).", "a search for forms and paths with the learned potential PET-OMat-S 1.0, which only proposes structures (271 atoms): 2,330 s on 8 vCPUs (Intel Xeon).", "a stretch of the search for the lowest path, which is many r²SCAN relaxations and elastic bands, in our DFT code, 8 runs (271 atoms): 2 to 8,418 s each on 16 vCPUs (AMD EPYC, AMD EPYC 9755, Intel Xeon).", "r²SCAN single points at the full cutoff, on the fine mesh with a search for lower electronic states, and on the coarse mesh, in our DFT code, 3 runs (271 atoms): 75 to 87 s each on one H100."]}